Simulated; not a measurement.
{"film": "amorphous In–Zn oxide (In:Zn = 5:1)", "defect": "one added Cl", "series": "Added Cl atoms in amorphous In–Zn oxide (In:Zn = 5:1), from site to site", "method": "Plane-wave PAW DFT in our DFT code, at the one k-point (¼, ¼, ¼) and at the film's own fixed lattice. r²SCAN found the structures, with the middle of a smooth cutoff at 330 eV in the searches and then at 540 eV. HSE06, DD-PBE0 and HISS are single points at those structures, at 510 eV. DD-PBE0 has 1/ε∞ = 0.244 of exact exchange, by the film's calculated ε∞, and HISS is a double range-separated hybrid. An even number of electrons was relaxed without spin, and then tested for a lower magnetic state in r²SCAN, but not in the hybrids. \"HSE06, relaxed\" is no single point, but has each structure converged again in HSE06. At each charge DFT relaxed starting structures about the site. Where a first round of those gave a form of the wanted sort, with an even number of electrons, a learned potential proposed more. The lowest form of that sort was taken, which needn't be the lowest in the cell. Where hops were searched, it then settled, step by step, into any lower minimum that it reaches with its charge kept, either over less than 0.2 eV or, if that minimum is no hop away, by a way no higher than its lowest hop. The film wasn't annealed about it. Only the ion Cl⁻ was searched, between the film's atoms or in the place of an O that it pushes out. The first starts lay within about 3.5 Å of the chosen O, and were followed wherever they relaxed to. A hop moves the defect by over 1.5 Å, or changes which anions are bonded to each other. It keeps its charge all the way, and in r²SCAN has a barrier back of at least 0.15 eV. Ways on which the charge leaves for a band weren't aimed at, and don't count. A move of under 2.5 Å counts only if the ion both loses a metal and gains one. Changing places with an O was hardly searched. A hop may only cross the void that it's in, and leaving that can take several times as much, so the lowest doesn't show how mobile it is. A hop's barrier is r²SCAN's highest saddle over the start, with no zero-point energy or correction for images. Where it has several, those within 0.1 eV of that one were tested too, and some lower ones, as where its prefactor is large. Its rate adds the waiting time over any of them that lengthens the wait by a quarter or more in some method. An untested one may still be the slowest. A rate is along that one way, and counts no time in any minimum but the start. A hop's end may fall further. A single hop may be undone, so these aren't the activation energies of diffusion. Climbing-image nudged elastic bands (NEBs) ran towards the likeliest neighbouring minima. A saddle was sought at each hump, and any that converged was relaxed down both sides, until saddles, or NEBs with no hump, joined the two ends, or a few rounds had run. The lowest hops found are given, with each sort of end in turn. Rates are from harmonic transition-state theory with quantum modes and no thermal expansion, times Skodje and Truhlar's tunnelling factor for a parabolic barrier. A prefactor is one saddle's rate divided by exp(−barrier/kT), so it includes the zero-point energy, which the barrier leaves out. Every method's rate has r²SCAN's prefactor, in which any other mode within 15 cm⁻¹ of zero counts as 15. The modes are the whole cell's, at the lower cutoff. Structures and charges are r²SCAN's. A way that was still unjoined after a few rounds of NEBs was dropped, unless those put it under every joined hop, in which case more were run. In, Ga and Zn count as bonded to O, F or N within 2.65, 2.35 and 2.5 Å, and to Cl within 0.35 more. Two anions are bonded within 2.1 Å, or 2.3 with Cl. A metal's count of O leaves out an added O₂. Its bond to O is broken or made if it passes that length by 0.15 Å on both sides.", "film's_making": "The film is modelled by 7 cubic, periodic and stoichiometric cells of 174 atoms, with no surface and no hydrogen of their own. A learned potential cooled each from a melt, at 30 K/ps from 1,900 to 700 K, at no pressure. Most compositions were cooled more slowly, but those like this one then tend to crystallise. 1 more of this film's cells was dropped for beginning to crystallise. r²SCAN relaxed the cells to zero pressure, though a cube keeps a shear stress of about 1 GPa, and aged them: it put a vacancy (neutral, and +2) or a proton at each O, or a hydride beside each metal atom, relaxed, undid that and relaxed again, and kept any form that was over 0.04 eV lower with no O–O or metal–metal bond. A wider search can still find lower ones. A sputtered or ALD film isn't made so, and its structure may differ.", "known_errors": "At 14 sites of seven such defects in two compositions, r²SCAN's search was repeated with about twice the starts and paths. Two, of F and Cl in an O's place, found lower starts and hadn't ended. Of the others' 14 lowest barriers, eight stayed within 0.05 eV, and six fell, by 3 to 23%, so a lower hop is often missed. Converged again in cells four times as large, in r²SCAN at the lower cutoff, 13 barriers moved by 0.06 eV (root mean square; 4% of their mean), and one of them by about 20%. Another, which moves 26 atoms, didn't converge there. At the same structures, 94 r²SCAN barriers, none of them O₂'s, differed in VASP by 0.05 eV (root mean square; 4% of their mean), and the oxide ion's by 9%. Against the RPA at the same structures, 131 barriers of F, Cl, N₂ and the oxide ion differed by 8% in r²SCAN, 4% in HSE06, 5% in DD-PBE0 and 14% in HISS (root mean squares, over their mean of 1.3 eV). These defects' prefactors weren't tested, and nor was the harmonic approximation.", "lab_check": "We know of no measured barrier or rate that is surely this defect's, so these values are unchecked.", "cell": {"atoms": "In60 Zn12 O102", "side_Å": 13.24, "film's_density_g/cm³": 6.63}, "site": "cell 3, site 164, an O that was chosen at random, apart from its cell's others, though its defect then led to a lower form of the cell", "charges": [{"charge": "−1", "start": {"it_is": "a chloride ion", "its_anions": [{"atom": "Cl", "its_metals_(and_how_many_O_each_has)": "In at 2.48 Å (4 O), Zn at 2.78 Å (4 O), In at 2.83 Å (6 O)", "Bader_charge_e": -0.67}]}, "search": "21 relaxations at neighbouring places, 32 NEBs and 19 saddles, some of which may be the same", "hops": [{"hop": "Cl moves to another place", "its_move_Å": 1.76, "its_metals": {"kept": "InZn", "lost": "In", "gained": "In"}, "saddles_on_the_way": 3, "at_the_highest": "a rearrangement on the way", "film's_change": {"furthest_move": "Cl by 1.76 Å", "move_over_0.5_Å": "1 Cl, 20 O, 7 In and 2 Zn", "bonds_broken": "13 In–O and 1 Zn–O", "bonds_made": "15 In–O"}, "saddle": {"its_unstable_mode_moves_most": "O", "its_anions": [{"atom": "Cl", "its_metals_(and_how_many_O_each_has)": "Zn at 2.20 Å (3 O), Zn at 2.44 Å (4 O), In at 2.63 Å (4 O)", "Bader_charge_e": -0.65}], "moving_O's_metals": "In at 2.03 Å (5 O), In at 2.09 Å (5 O)", "atoms_within_3.5_Å_of_the_moving_O_xyz": "O 0.00 0.00 0.00; In 0.38 0.61 -1.90; In 0.40 -1.91 0.75; In 2.40 1.01 0.86; Zn -2.35 -0.01 -1.43; O 1.82 -0.79 1.97; O -1.03 -1.31 2.26; O 2.02 1.67 -1.15; In 0.20 0.23 2.87; O -1.19 -0.80 -2.84; Cl -2.97 -1.41 0.15; O 1.66 -0.78 -2.78; O 1.29 2.05 2.33; Zn -2.68 -0.02 2.13; O 2.01 -2.76 -0.42", "imaginary_wavenumber_cm⁻¹": 86}, "end": {"it_is": "a chloride ion", "its_anions": [{"atom": "Cl", "its_metals_(and_how_many_O_each_has)": "Zn at 2.23 Å (3 O), In at 2.57 Å (4 O), In at 2.75 Å (5 O)", "Bader_charge_e": -0.67}]}, "end_over_the_start_eV": {"r²SCAN": 1.59, "HSE06": 1.62, "DD-PBE0": 1.62, "HISS": 1.77}, "barrier_eV": {"r²SCAN": 1.96, "HSE06": 2.02, "DD-PBE0": 2.01, "HISS": 2.19, "HSE06, relaxed": 2.02}, "barrier's_range_across_methods": {"eV": 0.23, "percent_of_their_mean": 11}, "zero-point_change_eV": 0.02, "other_saddles_that_slow_it": [{"over_r²SCAN's_highest_eV": {"r²SCAN": -0.05, "HSE06": 0.03, "DD-PBE0": 0.03, "HISS": 0.14}, "imaginary_wavenumber_cm⁻¹": 32, "zero-point_change_eV": -0.04, "prefactor_THz": {"100 °C": 33.0, "250 °C": 30.0, "400 °C": 28.0}}], "rates": {"100 °C": {"prefactor_THz": 1.2, "log10_of_the_rate_per_second": {"r²SCAN": -14.4, "HSE06": -15.2, "DD-PBE0": -15.2, "HISS": -18.1, "HSE06, relaxed": -15.3}, "range_in_decades": 3.6}, "250 °C": {"prefactor_THz": 1.4, "log10_of_the_rate_per_second": {"r²SCAN": -6.8, "HSE06": -7.3, "DD-PBE0": -7.3, "HISS": -9.3, "HSE06, relaxed": -7.4}, "range_in_decades": 2.5}, "400 °C": {"prefactor_THz": 1.5, "log10_of_the_rate_per_second": {"r²SCAN": -2.5, "HSE06": -3.0, "DD-PBE0": -3.0, "HISS": -4.4, "HSE06, relaxed": -3.0}, "range_in_decades": 1.9}}, "notes": ["At the end, relaxing in HSE06 led to another structure, with a move of 0.8 Å, so that has no value.", "Its rates count the other saddle given too, while the barrier and the prefactor beside them are those of r²SCAN's highest alone. A height over it is from single points at both saddles, as the search left them, with spin tested only at a narrow gap. Relaxed HSE06 takes HSE06's.", "Much of the cell rearranges on the way, so its barrier and prefactor may depend strongly on the cell's size."]}, {"hop": "Cl moves to another place", "its_move_Å": 2.67, "its_metals": {"kept": "Zn", "lost": "In2", "gained": "InZn"}, "saddles_on_the_way": 5, "film's_change": {"furthest_move": "Cl by 2.67 Å", "move_over_0.5_Å": "1 Cl, 20 O, 8 In and 2 Zn", "bonds_broken": "19 In–O and 2 Zn–O", "bonds_made": "17 In–O and 2 Zn–O"}, "saddle": {"its_unstable_mode_moves_most": "O", "its_anions": [{"atom": "Cl", "its_metals_(and_how_many_O_each_has)": "Zn at 2.22 Å (4 O), Zn at 2.24 Å (3 O), In at 2.76 Å (5 O), In at 2.96 Å (6 O)", "Bader_charge_e": -0.63}], "moving_O's_metals": "Zn at 1.93 Å (4 O), In at 2.07 Å (5 O), In at 2.37 Å (6 O)", "atoms_within_3.5_Å_of_the_moving_O_xyz": "O 0.00 0.00 0.00; Zn 1.46 0.72 -1.02; In -1.58 -1.17 -0.67; In -1.71 1.41 0.84; Zn 0.99 -2.17 1.13; O -2.42 -0.71 1.23; O -2.51 0.80 -1.03; O -0.46 1.18 2.56; O 2.40 1.55 0.61; Cl 0.46 -3.01 -0.87; In 1.67 1.04 2.48; O 2.05 -1.01 2.24; O 2.03 -0.46 -2.50; O 1.65 2.58 -1.69", "imaginary_wavenumber_cm⁻¹": 101}, "end": {"it_is": "a chloride ion", "its_anions": [{"atom": "Cl", "its_metals_(and_how_many_O_each_has)": "Zn at 2.31 Å (4 O), Zn at 2.34 Å (4 O), In at 2.49 Å (5 O)", "Bader_charge_e": -0.64}]}, "end_over_the_start_eV": {"r²SCAN": 2.03, "HSE06": 2.11, "DD-PBE0": 2.12, "HISS": 2.27}, "barrier_eV": {"r²SCAN": 2.51, "HSE06": 2.63, "DD-PBE0": 2.63, "HISS": 2.89, "HSE06, relaxed": 2.6}, "barrier's_range_across_methods": {"eV": 0.38, "percent_of_their_mean": 14}, "zero-point_change_eV": -0.02, "other_saddles_that_slow_it": [{"over_r²SCAN's_highest_eV": {"r²SCAN": -0.13, "HSE06": -0.2, "DD-PBE0": -0.19, "HISS": -0.26}, "imaginary_wavenumber_cm⁻¹": 51, "zero-point_change_eV": 0.0, "prefactor_THz": {"100 °C": 3.1, "250 °C": 3.4, "400 °C": 3.5}}], "rates": {"100 °C": {"prefactor_THz": 23.0, "log10_of_the_rate_per_second": {"r²SCAN": -20.6, "HSE06": -22.2, "DD-PBE0": -22.2, "HISS": -25.6, "HSE06, relaxed": -21.8}, "range_in_decades": 5.0}, "250 °C": {"prefactor_THz": 23.0, "log10_of_the_rate_per_second": {"r²SCAN": -11.0, "HSE06": -12.0, "DD-PBE0": -12.1, "HISS": -14.5, "HSE06, relaxed": -11.7}, "range_in_decades": 3.5}, "400 °C": {"prefactor_THz": 23.0, "log10_of_the_rate_per_second": {"r²SCAN": -5.7, "HSE06": -6.4, "DD-PBE0": -6.5, "HISS": -8.3, "HSE06, relaxed": -6.2}, "range_in_decades": 2.6}}, "notes": ["At the end, relaxing in HSE06 led to another structure, with a move of 0.8 Å, so that has no value.", "Its rates count the other saddle given too, while the barrier and the prefactor beside them are those of r²SCAN's highest alone. A height over it is from single points at both saddles, as the search left them, with spin tested only at a narrow gap. Relaxed HSE06 takes HSE06's.", "Much of the cell rearranges on the way, so its barrier and prefactor may depend strongly on the cell's size."]}], "barriers_of_the_other_hops_that_were_found,_in_r²SCAN_at_the_lower_cutoff_eV": [2.82]}], "note_on_the_runs": "A run of rough relaxations has up to four, with the time of all and the steps of the longest.", "run_times": ["rough r²SCAN relaxations of a search, in our DFT code, 6 runs (175 atoms): 127 to 1,236 s each on 4 vCPUs (AMD EPYC, Intel Xeon).", "rough r²SCAN bands, with their saddles and descents, in our DFT code, 32 runs (175 atoms): 284 to 6,647 s each on 4 vCPUs (AMD EPYC, AMD EPYC 9755, Intel Xeon).", "r²SCAN saddle search and single point, in our DFT code, 2 runs (175 atoms): 266 to 282 s each on 8 vCPUs (AMD EPYC).", "single points in HSE06, DD-PBE0, HISS, with the search for lower states, in our DFT code, 4 runs (175 atoms): 40 s each on one H100.", "HSE06 saddle search and single point, in our DFT code, 2 runs (175 atoms): 38 to 44 s each on one H100.", "r²SCAN relaxation and single point, in our DFT code, 2 runs (175 atoms): 343 to 677 s each on 8 vCPUs (Intel Xeon).", "HSE06 relaxation and single point, in our DFT code, 2 runs (175 atoms): 25 to 26 s each on one H100.", "the whole cell's rough r²SCAN force constants, by finite differences, in our DFT code, 5 runs (175 atoms): 214 to 255 s each on one H100.", "single points in r²SCAN, HSE06, DD-PBE0, HISS, with the search for lower states, in our DFT code, 4 runs (175 atoms): 42 to 60 s each on one H100."]}